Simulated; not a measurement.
{"material": "R-3m Ba₃As₂O₈(0001) on Pm-3m SrZrO₃(100)", "family": "junctions of semiconductors and insulators", "design": {"substrate": "SrZrO3 Pm-3m", "film": "Ba3As2O8", "fit": 1}, "method": "One abrupt interface between two stoichiometric slabs in vacuum, at 0 K, with the film strained to the substrate. Indices are on the axes of each space group's standard setting. Each crystal was relaxed beforehand in r²SCAN+rVV10 in VASP. The learned potential PET-MAD ranked its faces and endings, and with D3 chose the arrangement, and but for magnetic metals and some other magnets set the film's thinning and inner displacements and each slab's far face, which DFT holds as they are. r²SCAN+rVV10 in our DFT code (PAW, 480 eV, dipole correction) relaxed up to 6 Å on each side of the interface, and the same atoms of each slab alone, for up to three pairs of endings. The values are those of the pair with the highest work of separation less the cost of its two cuts, which is the potential's less what the bare slabs gain in DFT. Band edges are those of the unstrained bulk crystals in HSE06, plus any spin–orbit shift from r²SCAN in VASP, lined up by the atoms' potentials in each slab's middle, and followed to the interface along any field there.", "check_against_measurements": {"summary": "The valence offsets were compared with published measurements on 103 pairs, whatever face was measured, and the conduction offsets on 40, many of them derived from measured gaps. They were 0.91 and 0.93 eV off (root mean square). Half of the valence offsets were within 0.38 eV, but 19 missed by over 1 eV, and the worst by 3.9 eV. Sorted afterwards, those with a face that is said to be made neutral by a partly filled plane, or with a warning of a field, did no better than predicting no change, and those with a gap of over 6 eV were about 1.2 eV off. The work and the dipole are unchecked. About a fifth of the library was added after this comparison: most of its magnets, ordered alloys and semimetals, every crystal of over 24 atoms, and those with Pr, Nd or a noble gas.", "properties": {"valence offset": {"bar": "missed, with a mean error in a change of 0.92 eV, against a bar of 0.35 and 1.76 for predicting no change", "least_change_taken_as_resolved": "0.95 eV"}, "conduction offset": {"bar": "missed, with a mean error in a change of 0.70 eV, against a bar of 0.35 and 1.42 for predicting no change", "least_change_taken_as_resolved": "0.95 eV"}}}, "known_limit": "Our DFT code often warns that a k-mesh, which is shifted off Γ, lacks the crystal's symmetry. For 107 bulk crystals with that warning, the HSE06 gaps were within 0.1 eV of VASP's. Its effect on the slabs is untested.", "warnings": ["Nothing tests how far the two crystals would react in time, or whether this interface could be grown. Other faces, endings or oxygen contents can give very different values."], "substrate": {"formula": "SrZrO3", "space_group": "Pm-3m", "lattice_lengths_A": [4.14, 4.14, 4.14], "face": "(100)", "cells_in_the_ending": 1, "outer_planes_before_relaxing": "ZrO₂, SrO at 2.1 Å", "on_the_relaxed_bare_face": "each element's outermost atom lies at a depth of 0.0 Å for O, 0.4 Å for Zr and 2.2 Å for Sr", "hse06_gap_eV": 4.85, "r2scan_rvv10_gap_without_spin_orbit_coupling_eV": 3.9, "spin_orbit_coupling_included": true, "bare_ionisation_energy_eV": 6.08, "bare_electron_affinity_eV": 1.23}, "film": {"formula": "Ba3As2O8", "space_group": "R-3m", "lattice_lengths_A": [5.752, 5.752, 21.204], "face": "(0001)", "cells_in_the_ending": 1, "outer_planes_before_relaxing": "Ba, O₃ at 0.6 Å, As at 1.1 Å, BaO₂ at 2.7 Å", "on_the_relaxed_bare_face": "each element's outermost atom lies at a depth of 0.0 Å for Ba, 0.4 Å for O and 1.0 Å for As", "note": "The lattice lengths are the unstrained crystal's, and the bare levels the strained film's.", "hse06_gap_eV": 6.27, "r2scan_rvv10_gap_without_spin_orbit_coupling_eV": 5.1, "spin_orbit_coupling_included": true, "bare_ionisation_energy_eV": 5.74, "bare_electron_affinity_eV": -0.53}, "fit": "3 cells of Ba₃As₂O₈(0001) on 5 of SrZrO₃(100), with [1-210] along [011], in 85.7 Å² and 242 atoms; the film is strained by +1.8% and −2.1% in the plane and +0.4% along its normal", "values": {"valence_offset_eV": -1.51, "conduction_offset_eV": -0.09, "work_of_separation_J_per_m2": 0.88, "shortest_distance_across_A": 2.23, "interface_dipole_eV": -1.86, "alignment": "between types I and II, as the two conduction edges are nearly level"}, "standard_errors": {}, "definitions": {"valence_offset_eV": "The film's valence edge less the substrate's.", "conduction_offset_eV": "The film's conduction edge less the substrate's.", "work_of_separation_J_per_m2": "The energy to part the interface into two relaxed slabs, with the film still strained.", "shortest_distance_across_A": "The shortest distance between an atom of the substrate and one of the film.", "interface_dipole_eV": "How far joining raises the film's levels against the substrate's, from where a common vacuum level puts them."}, "search": ["the learned potential PET-MAD, with D3's dispersion, relaxed 32 placings of 2 pairs of endings, and has a work of separation of 0.93 J/m² for this one", "SrZrO₃ ends, before relaxing and in one cell of its face, in ZrO₂, SrO at 2.1 Å", "Ba₃As₂O₈ ends, before relaxing and in one cell of its face, in Ba, O₃ at 0.6 Å, As at 1.1 Å, BaO₂ at 2.7 Å"], "other_endings": ["in the same DFT with SrZrO₃ ending in SrO, ZrO₂ at 2.1 Å, which ranks 0.12 J/m² behind: valence offset −1.31 eV, conduction offset +0.11 eV, dipole −0.79 eV and work of separation 0.72 J/m², with a bare ionisation energy of 5.21 eV for SrZrO₃ and Ba–O nearest across (its joined cell's furthest atom, of Sr, moved 0.92 Å)"], "bonding": "shortest distance across 2.23 Å (O–Zr, the film's atom first); contacts within 1.17 times their covalent radii and 0.7 Å of both atoms' shortest: O–Zr 5.8 per nm² at 2.23–2.53 Å, Ba–O 11.7 per nm² at 2.70–3.27 Å", "structure": {"cell_A": [[4.14, 4.14, 0.0], [-12.419, 8.28, 0.0], [0.0, 0.0, 53.76]], "symbols": "Sr O Zr O O Sr O Zr O O Sr O Zr O O Sr O Zr O O Sr O Zr O O Sr O Zr O O Sr O Zr O O Sr O Zr O O Sr O Zr O O Sr O Zr O O Sr O Zr O O Sr O Zr O O Sr O Zr O O Sr O Zr O O Sr O Zr O O Sr O Zr O O Sr O Zr O O Sr O Zr O O Sr O Zr O O Sr O Zr O O Sr O Zr O O Sr O Zr O O Sr O Zr O O Sr O Zr O O Sr O Zr O O Ba O O O As O Ba O As O O O Ba Ba O O O As O Ba O As O O O Ba Ba O O O As O Ba O As O O O Ba Ba O O O As O Ba O As O O O Ba Ba O O O As O Ba O As O O O Ba Ba O O O As O Ba O As O O O Ba Ba O O O As O Ba O As O O O Ba Ba O O O As O Ba O As O O O Ba Ba O O O As O Ba O As O O O Ba", "substrate_atoms": 125, "positions_from_the_learned_potential_A": [[-8.27, 8.29, 7.05], [-6.23, 10.33, 6.74], [-6.21, 10.35, 8.76], [-8.28, 10.34, 8.82], [-6.21, 8.28, 8.82], [-8.28, 8.28, 10.95], [-6.21, 10.35, 10.89], [-6.21, 10.35, 12.95], [-8.28, 10.35, 12.95], [-6.21, 8.28, 12.95], [-8.28, 8.28, 15.02], [-6.21, 10.35, 15.02], [-6.21, 10.35, 17.09], [-8.28, 10.35, 17.09], [-6.21, 8.28, 17.09], [-8.28, 8.28, 19.16], [-6.21, 10.35, 19.16], [-6.17, 10.36, 21.24], [-8.27, 10.77, 21.38], [-6.67, 8.31, 21.11], [-8.17, 8.45, 23.38], [-6.04, 10.14, 23.35], [-6.1, 10.47, 25.34], [-8.28, 10.43, 25.19], [-6.28, 8.39, 25.7], [-4.13, 4.15, 7.05], [-2.09, 6.19, 6.74], [-2.07, 6.21, 8.76], [-4.14, 6.2, 8.82], [-2.07, 4.14, 8.82], [-4.14, 4.14, 10.95], [-2.07, 6.21, 10.89], [-2.07, 6.21, 12.95], [-4.14, 6.21, 12.95], [-2.07, 4.14, 12.95], [-4.14, 4.14, 15.02], [-2.07, 6.21, 15.02], [-2.07, 6.21, 17.09], [-4.14, 6.21, 17.09], [-2.07, 4.14, 17.09], [-4.14, 4.14, 19.16], [-2.07, 6.21, 19.16], [-2.04, 6.23, 21.22], [-4.16, 6.44, 21.08], [-1.78, 4.15, 21.07], [-4.15, 4.14, 23.28], [-2.37, 5.94, 23.21], [-2.01, 6.1, 25.21], [-4.02, 6.55, 25.28], [-2.12, 4.06, 25.37], [-4.13, 8.29, 7.05], [-6.23, 6.19, 6.74], [-6.21, 6.21, 8.76], [-8.28, 6.2, 8.82], [-2.07, 8.28, 8.82], [-4.14, 8.28, 10.95], [-6.21, 6.21, 10.89], [-6.21, 6.21, 12.95], [-8.28, 6.21, 12.95], [-6.21, 4.14, 12.95], [-4.14, 8.28, 15.02], [-6.21, 6.21, 15.02], [-6.21, 6.21, 17.09], [-8.28, 6.21, 17.09], [-6.21, 4.14, 17.09], [-4.14, 8.28, 19.16], [-6.21, 6.21, 19.16], [-6.23, 6.28, 21.24], [-8.29, 5.78, 21.16], [-6.06, 4.2, 21.49], [-3.97, 8.31, 23.32], [-6.2, 6.6, 23.35], [-6.05, 6.33, 25.35], [-8.18, 6.18, 25.55], [-6.06, 4.23, 25.06], [-12.41, 8.29, 7.05], [2.05, 2.05, 6.74], [-10.35, 10.35, 8.76], [-0.0, 2.06, 8.82], [-10.35, 8.28, 8.82], [-8.28, 12.42, 10.95], [-10.35, 10.35, 10.89], [2.07, 2.07, 12.95], [0.0, 2.07, 12.95], [-10.35, 8.28, 12.95], [0.0, 0.0, 15.02], [2.07, 2.07, 15.02], [2.07, 2.07, 17.09], [0.0, 2.07, 17.09], [-10.35, 8.28, 17.09], [0.0, 0.0, 19.16], [2.07, 2.07, 19.16], [-10.36, 10.32, 21.23], [0.01, 1.61, 21.06], [-9.88, 8.26, 21.23], [0.01, 0.05, 23.39], [1.77, 1.95, 23.26], [1.96, 2.1, 25.28], [-0.11, 2.07, 25.39], [-10.18, 8.34, 25.05], [0.01, 4.15, 7.05], [-2.09, 2.05, 6.74], [-2.07, 2.07, 8.76], [-0.0, 6.2, 8.82], [2.07, 4.14, 8.82], [-0.0, 4.14, 10.95], [-2.07, 2.07, 10.89], [-2.07, 2.07, 12.95], [0.0, 6.21, 12.95], [2.07, 4.14, 12.95], [0.0, 4.14, 15.02], [-2.07, 2.07, 15.02], [-2.07, 2.07, 17.09], [0.0, 6.21, 17.09], [2.07, 4.14, 17.09], [0.0, 4.14, 19.16], [-2.07, 2.07, 19.16], [-2.06, 2.03, 21.19], [0.03, 6.49, 21.24], [1.63, 4.11, 21.21], [-0.07, 4.01, 23.23], [-1.8, 2.2, 23.2], [-2.23, 1.94, 25.15], [-0.05, 6.16, 24.6], [2.01, 4.09, 24.82], [1.94, 3.52, 47.02], [-9.88, 9.0, 46.57], [-7.67, 11.18, 46.57], [-0.12, 1.41, 46.61], [-11.42, 8.59, 45.99], [1.94, 3.49, 44.57], [-8.19, 9.51, 44.5], [-11.45, 8.62, 44.29], [1.92, 3.52, 42.88], [-6.53, 10.0, 42.33], [-8.68, 7.82, 42.32], [-9.37, 10.71, 42.28], [-11.42, 8.59, 41.74], [-8.2, 9.51, 40.09], [3.47, 3.96, 39.5], [1.47, 2.0, 39.5], [-10.25, 7.39, 39.54], [1.92, 3.53, 38.92], [-8.19, 9.48, 37.5], [-11.42, 8.59, 37.36], [-9.14, 6.31, 37.23], [-8.2, 9.51, 35.81], [-9.75, 9.08, 35.23], [-7.76, 11.04, 35.23], [-7.07, 8.41, 35.19], [1.92, 3.53, 34.64], [-11.42, 8.59, 33.0], [-6.76, 9.89, 32.54], [-8.76, 7.98, 32.38], [-9.4, 10.68, 32.43], [-8.29, 9.53, 31.88], [-11.14, 8.59, 29.96], [2.1, 3.62, 30.13], [-8.19, 9.69, 30.2], [-11.44, 8.51, 28.29], [3.48, 4.29, 28.0], [1.65, 1.68, 27.6], [-10.58, 7.16, 27.64], [-8.22, 8.97, 27.53], [-9.1, 6.28, 47.02], [-4.36, 7.62, 46.57], [-6.29, 5.66, 46.57], [-7.02, 8.31, 46.61], [-5.9, 7.21, 45.99], [-9.1, 6.25, 44.57], [-2.67, 8.13, 44.5], [-5.93, 7.24, 44.29], [-9.12, 6.28, 42.88], [-5.15, 4.48, 42.33], [-3.16, 6.44, 42.32], [-3.85, 9.33, 42.28], [-5.9, 7.21, 41.74], [-2.68, 8.13, 40.09], [-7.57, 6.72, 39.5], [-5.43, 8.9, 39.5], [-4.73, 6.01, 39.54], [-9.12, 6.29, 38.92], [-2.67, 8.1, 37.5], [-5.9, 7.21, 37.36], [-3.62, 4.93, 37.23], [-2.68, 8.13, 35.81], [-4.23, 7.7, 35.23], [-6.38, 5.52, 35.23], [-1.55, 7.03, 35.19], [-9.12, 6.29, 34.64], [-5.9, 7.21, 33.0], [-5.23, 4.36, 32.33], [-3.06, 6.63, 32.52], [-3.8, 9.27, 32.3], [-2.66, 8.13, 31.78], [-5.68, 6.54, 30.48], [-5.43, 10.48, 30.32], [-2.7, 7.84, 30.12], [-6.15, 6.91, 28.92], [-7.77, 6.62, 28.62], [-5.81, 8.54, 28.66], [-5.37, 6.04, 27.67], [-3.48, 8.27, 27.46], [-3.58, 4.9, 47.02], [-2.98, 2.1, 46.57], [-0.77, 4.28, 46.57], [-1.5, 6.93, 46.61], [-0.38, 5.83, 45.99], [-3.58, 4.87, 44.57], [-1.29, 2.61, 44.5], [-0.41, 5.86, 44.29], [-3.6, 4.9, 42.88], [0.37, 3.1, 42.33], [2.36, 5.06, 42.32], [-2.47, 3.81, 42.28], [-0.38, 5.83, 41.74], [-1.3, 2.61, 40.09], [-2.05, 5.34, 39.5], [-4.05, 3.38, 39.5], [0.79, 4.63, 39.54], [-3.6, 4.91, 38.92], [-1.29, 2.58, 37.5], [-0.38, 5.83, 37.36], [1.9, 3.55, 37.23], [-1.3, 2.61, 35.81], [-2.85, 2.18, 35.23], [-0.86, 4.14, 35.23], [-0.17, 1.51, 35.19], [-3.6, 4.91, 34.64], [-0.38, 5.83, 33.0], [0.28, 3.05, 32.32], [2.45, 5.2, 32.44], [-2.38, 3.75, 32.38], [-1.27, 2.59, 31.82], [-0.23, 5.34, 29.55], [-3.43, 5.16, 30.31], [-1.32, 2.43, 30.15], [-0.03, 6.31, 28.16], [-1.55, 6.23, 27.36], [-3.57, 3.69, 28.33], [1.1, 5.5, 27.17], [-0.85, 3.22, 27.77]], "relaxed_positions_A": [[-8.27, 8.29, 7.05], [-6.23, 10.33, 6.74], [-6.21, 10.35, 8.76], [-8.28, 10.34, 8.82], [-6.21, 8.28, 8.82], [-8.28, 8.28, 10.95], [-6.21, 10.35, 10.89], [-6.21, 10.35, 12.95], [-8.28, 10.35, 12.95], [-6.21, 8.28, 12.95], [-8.28, 8.28, 15.02], [-6.21, 10.35, 15.02], [-6.21, 10.35, 17.09], [-8.28, 10.35, 17.09], [-6.21, 8.28, 17.09], [-8.28, 8.28, 19.16], [-6.21, 10.35, 19.16], [-6.17, 10.36, 21.23], [-8.27, 10.74, 21.4], [-6.66, 8.3, 21.12], [-8.19, 8.46, 23.34], [-6.02, 10.14, 23.35], [-6.1, 10.47, 25.33], [-8.26, 10.43, 25.2], [-6.21, 8.4, 25.73], [-4.13, 4.15, 7.05], [-2.09, 6.19, 6.74], [-2.07, 6.21, 8.76], [-4.14, 6.2, 8.82], [-2.07, 4.14, 8.82], [-4.14, 4.14, 10.95], [-2.07, 6.21, 10.89], [-2.07, 6.21, 12.95], [-4.14, 6.21, 12.95], [-2.07, 4.14, 12.95], [-4.14, 4.14, 15.02], [-2.07, 6.21, 15.02], [-2.07, 6.21, 17.09], [-4.14, 6.21, 17.09], [-2.07, 4.14, 17.09], [-4.14, 4.14, 19.16], [-2.07, 6.21, 19.16], [-2.04, 6.23, 21.22], [-4.15, 6.44, 21.11], [-1.79, 4.15, 21.07], [-4.15, 4.13, 23.28], [-2.33, 5.91, 23.22], [-2.01, 6.09, 25.22], [-4.02, 6.53, 25.26], [-2.11, 4.06, 25.41], [-4.13, 8.29, 7.05], [-6.23, 6.19, 6.74], [-6.21, 6.21, 8.76], [-8.28, 6.2, 8.82], [-2.07, 8.28, 8.82], [-4.14, 8.28, 10.95], [-6.21, 6.21, 10.89], [-6.21, 6.21, 12.95], [-8.28, 6.21, 12.95], [-6.21, 4.14, 12.95], [-4.14, 8.28, 15.02], [-6.21, 6.21, 15.02], [-6.21, 6.21, 17.09], [-8.28, 6.21, 17.09], [-6.21, 4.14, 17.09], [-4.14, 8.28, 19.16], [-6.21, 6.21, 19.16], [-6.23, 6.27, 21.22], [-8.29, 5.79, 21.17], [-6.06, 4.19, 21.51], [-3.98, 8.3, 23.29], [-6.21, 6.6, 23.34], [-6.05, 6.32, 25.33], [-8.17, 6.23, 25.6], [-6.08, 4.23, 25.06], [-12.41, 8.29, 7.05], [2.05, 2.05, 6.74], [-10.35, 10.35, 8.76], [-0.0, 2.06, 8.82], [-10.35, 8.28, 8.82], [-8.28, 12.42, 10.95], [-10.35, 10.35, 10.89], [2.07, 2.07, 12.95], [0.0, 2.07, 12.95], [-10.35, 8.28, 12.95], [0.0, 0.0, 15.02], [2.07, 2.07, 15.02], [2.07, 2.07, 17.09], [0.0, 2.07, 17.09], [-10.35, 8.28, 17.09], [0.0, 0.0, 19.16], [2.07, 2.07, 19.16], [-10.36, 10.33, 21.22], [0.01, 1.61, 21.08], [-9.89, 8.26, 21.23], [0.0, 0.05, 23.37], [1.78, 1.95, 23.26], [1.96, 2.11, 25.28], [-0.1, 2.07, 25.42], [-10.16, 8.35, 25.07], [0.01, 4.15, 7.05], [-2.09, 2.05, 6.74], [-2.07, 2.07, 8.76], [-0.0, 6.2, 8.82], [2.07, 4.14, 8.82], [0.0, 4.14, 10.95], [-2.07, 2.07, 10.89], [-2.07, 2.07, 12.95], [0.0, 6.21, 12.95], [2.07, 4.14, 12.95], [0.0, 4.14, 15.02], [-2.07, 2.07, 15.02], [-2.07, 2.07, 17.09], [0.0, 6.21, 17.09], [2.07, 4.14, 17.09], [0.0, 4.14, 19.16], [-2.07, 2.07, 19.16], [-2.06, 2.03, 21.18], [0.03, 6.47, 21.26], [1.66, 4.11, 21.23], [-0.07, 4.03, 23.21], [-1.8, 2.22, 23.21], [-2.23, 1.93, 25.16], [-0.05, 6.17, 24.64], [2.02, 4.09, 24.82], [1.93, 3.53, 46.97], [-9.89, 9.01, 46.51], [-7.68, 11.19, 46.51], [-0.13, 1.42, 46.55], [-11.43, 8.6, 45.93], [1.93, 3.5, 44.51], [-8.2, 9.51, 44.44], [-11.46, 8.62, 44.23], [1.91, 3.53, 42.82], [-6.54, 10.0, 42.27], [-8.69, 7.83, 42.26], [-9.38, 10.72, 42.22], [-11.43, 8.59, 41.68], [-8.21, 9.52, 40.03], [3.46, 3.97, 39.44], [1.46, 2.01, 39.45], [-10.26, 7.4, 39.48], [1.91, 3.54, 38.86], [-8.2, 9.49, 37.44], [-11.43, 8.6, 37.31], [-9.15, 6.32, 37.17], [-8.21, 9.51, 35.75], [-9.76, 9.08, 35.17], [-7.77, 11.05, 35.17], [-7.08, 8.42, 35.13], [1.91, 3.53, 34.58], [-11.43, 8.6, 32.94], [-6.78, 9.89, 32.51], [-8.76, 7.98, 32.37], [-9.41, 10.68, 32.41], [-8.31, 9.53, 31.85], [-11.22, 8.57, 30.0], [2.1, 3.64, 30.08], [-8.23, 9.66, 30.18], [-11.45, 8.52, 28.31], [3.48, 4.32, 27.98], [1.67, 1.69, 27.66], [-10.59, 7.17, 27.69], [-8.22, 8.91, 27.47], [-9.11, 6.29, 46.97], [-4.37, 7.63, 46.51], [-6.3, 5.67, 46.51], [-7.03, 8.32, 46.55], [-5.91, 7.22, 45.93], [-9.11, 6.26, 44.51], [-2.68, 8.13, 44.44], [-5.94, 7.24, 44.23], [-9.13, 6.29, 42.82], [-5.16, 4.48, 42.27], [-3.17, 6.45, 42.26], [-3.86, 9.34, 42.22], [-5.91, 7.21, 41.68], [-2.69, 8.14, 40.03], [-7.58, 6.73, 39.44], [-5.44, 8.91, 39.45], [-4.74, 6.02, 39.48], [-9.13, 6.3, 38.86], [-2.68, 8.11, 37.44], [-5.91, 7.22, 37.31], [-3.63, 4.94, 37.17], [-2.69, 8.13, 35.75], [-4.24, 7.7, 35.17], [-6.39, 5.53, 35.17], [-1.56, 7.04, 35.13], [-9.13, 6.29, 34.58], [-5.91, 7.22, 32.94], [-5.24, 4.37, 32.33], [-3.06, 6.64, 32.51], [-3.81, 9.28, 32.29], [-2.66, 8.14, 31.77], [-5.67, 6.51, 30.48], [-5.47, 10.49, 30.29], [-2.7, 7.85, 30.11], [-6.15, 6.88, 28.92], [-7.78, 6.59, 28.64], [-5.84, 8.52, 28.69], [-5.37, 6.03, 27.68], [-3.55, 8.28, 27.4], [-3.59, 4.91, 46.97], [-2.99, 2.11, 46.51], [-0.78, 4.29, 46.51], [-1.51, 6.94, 46.55], [-0.39, 5.84, 45.93], [-3.59, 4.88, 44.51], [-1.3, 2.62, 44.44], [-0.42, 5.86, 44.23], [-3.61, 4.91, 42.82], [0.36, 3.1, 42.27], [2.35, 5.07, 42.26], [-2.48, 3.82, 42.22], [-0.39, 5.83, 41.68], [-1.31, 2.62, 40.03], [-2.06, 5.35, 39.44], [-4.06, 3.39, 39.45], [0.78, 4.64, 39.48], [-3.61, 4.92, 38.86], [-1.3, 2.59, 37.44], [-0.39, 5.84, 37.31], [1.89, 3.56, 37.17], [-1.31, 2.61, 35.75], [-2.86, 2.18, 35.17], [-0.87, 4.15, 35.17], [-0.18, 1.52, 35.13], [-3.61, 4.91, 34.58], [-0.39, 5.84, 32.94], [0.27, 3.06, 32.32], [2.43, 5.21, 32.42], [-2.39, 3.76, 32.35], [-1.28, 2.6, 31.8], [-0.24, 5.38, 29.6], [-3.41, 5.18, 30.26], [-1.32, 2.44, 30.14], [-0.04, 6.31, 28.18], [-1.57, 6.23, 27.4], [-3.56, 3.7, 28.3], [1.08, 5.47, 27.21], [-0.85, 3.24, 27.74]], "largest_force_eV_per_A": 0.051}, "run_times": ["structure search with the learned potential PET-MAD and D3 (242 atoms): 1,071 s on 16 vCPUs (AMD EPYC).", "r²SCAN+rVV10 potentials and edges of a bulk crystal in our DFT code, 2 runs (5 to 13 atoms): 4 to 8 s each on 16 vCPUs (AMD EPYC).", "HSE06 band edges of a bulk crystal in our DFT code, 2 runs (5 to 13 atoms): 7 to 15 s each on 16 vCPUs (AMD EPYC).", "r²SCAN+rVV10 relaxation of a slab in our DFT code, 5 runs (117 to 242 atoms): 234 to 2,158 s each on 16 vCPUs (Intel Xeon).", "r²SCAN+rVV10 single point of a slab in our DFT code, 5 runs (117 to 242 atoms): 87 to 551 s each on 16 vCPUs (AMD EPYC, Intel Xeon)."]}